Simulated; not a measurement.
{"material": "P4₂/mnm TiO₂(100) on P4₂/mnm GeO₂(100)", "family": "junctions of semiconductors and insulators", "design": {"substrate": "GeO2", "film": "TiO2", "fit": 1}, "method": "One abrupt interface between two stoichiometric slabs in vacuum, at 0 K, with the film strained to the substrate. Indices are on the axes of each space group's standard setting. Each crystal was relaxed beforehand in r²SCAN+rVV10 in VASP. The learned potential PET-MAD ranked its faces and endings, and with D3 chose the arrangement, and but for magnetic metals and some other magnets set the film's thinning and inner displacements and each slab's far face, which DFT holds as they are. r²SCAN+rVV10 in our DFT code (PAW, 480 eV, dipole correction) relaxed up to 6 Å on each side of the interface, and the same atoms of each slab alone, for up to three pairs of endings. The values are those of the pair with the highest work of separation less the cost of its two cuts, which is the potential's less what the bare slabs gain in DFT. Band edges are those of the unstrained bulk crystals in HSE06, plus any spin–orbit shift from r²SCAN in VASP, lined up by the atoms' potentials in each slab's middle, and followed to the interface along any field there.", "check_against_measurements": {"summary": "The valence offsets were compared with published measurements on 103 pairs, whatever face was measured, and the conduction offsets on 40, many of them derived from measured gaps. They were 0.91 and 0.93 eV off (root mean square). Half of the valence offsets were within 0.38 eV, but 19 missed by over 1 eV, and the worst by 3.9 eV. Sorted afterwards, those with a face that is said to be made neutral by a partly filled plane, or with a warning of a field, did no better than predicting no change, and those with a gap of over 6 eV were about 1.2 eV off. The work and the dipole are unchecked. About a fifth of the library was added after this comparison: most of its magnets, ordered alloys and semimetals, every crystal of over 24 atoms, and those with Pr, Nd or a noble gas.", "properties": {"valence offset": {"bar": "missed, with a mean error in a change of 0.92 eV, against a bar of 0.35 and 1.76 for predicting no change", "least_change_taken_as_resolved": "0.95 eV"}, "conduction offset": {"bar": "missed, with a mean error in a change of 0.70 eV, against a bar of 0.35 and 1.42 for predicting no change", "least_change_taken_as_resolved": "0.95 eV"}}}, "warnings": ["Nothing tests how far the two crystals would react in time, or whether this interface could be grown. Other faces, endings or oxygen contents can give very different values."], "substrate": {"formula": "GeO2", "space_group": "P4_2/mnm", "lattice_lengths_A": [4.4, 4.4, 2.875], "face": "(100)", "cells_in_the_ending": 1, "outer_planes_before_relaxing": "O, Ge at 0.9 Å, O at 1.7 Å, O at 2.2 Å", "on_the_relaxed_bare_face": "each element's outermost atom lies at a depth of 0.0 Å for O and 1.0 Å for Ge", "hse06_gap_eV": 3.75, "r2scan_rvv10_gap_without_spin_orbit_coupling_eV": 2.51, "spin_orbit_coupling_included": true, "bare_ionisation_energy_eV": 9.57, "bare_electron_affinity_eV": 5.82}, "film": {"formula": "TiO2", "space_group": "P4_2/mnm", "lattice_lengths_A": [4.587, 4.587, 2.957], "face": "(100)", "cells_in_the_ending": 1, "outer_planes_before_relaxing": "O, Ti at 0.9 Å, O at 1.8 Å, O at 2.3 Å", "on_the_relaxed_bare_face": "each element's outermost atom lies at a depth of 0.0 Å for O and 1.0 Å for Ti", "note": "The lattice lengths are the unstrained crystal's, and the bare levels the strained film's.", "hse06_gap_eV": 3.37, "r2scan_rvv10_gap_without_spin_orbit_coupling_eV": 2.21, "spin_orbit_coupling_included": false, "bare_ionisation_energy_eV": 8.39, "bare_electron_affinity_eV": 5.01}, "fit": "1 cell of TiO₂(100) on 1 of GeO₂(100), with [001] along [001], in 12.6 Å² and 48 atoms; the film is strained by −2.8% and −4.1% in the plane and +4.1% along its normal", "values": {"valence_offset_eV": 0.22, "conduction_offset_eV": -0.16, "work_of_separation_J_per_m2": 2.74, "shortest_distance_across_A": 1.89, "interface_dipole_eV": -0.97, "alignment": "straddling (type I), with the lower conduction edge in TiO₂ and the higher valence edge in TiO₂"}, "standard_errors": {}, "definitions": {"valence_offset_eV": "The film's valence edge less the substrate's.", "conduction_offset_eV": "The film's conduction edge less the substrate's.", "work_of_separation_J_per_m2": "The energy to part the interface into two relaxed slabs, with the film still strained.", "shortest_distance_across_A": "The shortest distance between an atom of the substrate and one of the film.", "interface_dipole_eV": "How far joining raises the film's levels against the substrate's, from where a common vacuum level puts them."}, "search": ["the learned potential PET-MAD, with D3's dispersion, relaxed 32 placings, and has a work of separation of 2.66 J/m² for this one", "GeO₂ ends, before relaxing and in one cell of its face, in O, Ge at 0.9 Å, O at 1.7 Å, O at 2.2 Å", "TiO₂ ends, before relaxing and in one cell of its face, in O, Ti at 0.9 Å, O at 1.8 Å, O at 2.3 Å"], "other_endings": [], "bonding": "shortest distance across 1.89 Å (O–Ge, the film's atom first); contacts within 1.17 times their covalent radii and 0.7 Å of both atoms' shortest: O–Ge 7.9 per nm² at 1.89 Å, Ti–O 7.9 per nm² at 1.96 Å", "structure": {"cell_A": [[2.875, 0.0, 0.0], [0.0, 4.4, 0.0], [0.0, 0.0, 50.4]], "symbols": "O Ge O O Ge O O Ge O O Ge O O Ge O O Ge O O Ge O O Ge O O Ti O O Ti O O Ti O O Ti O O Ti O O Ti O O Ti O O Ti O", "substrate_atoms": 24, "positions_from_the_learned_potential_A": [[2.87, 1.6, 7.06], [1.44, 2.12, 8.04], [0.0, 3.2, 8.81], [1.44, 0.92, 9.42], [0.0, 0.0, 10.24], [1.44, 3.54, 11.08], [2.88, 1.34, 11.59], [1.44, 2.2, 12.44], [0.0, 3.06, 13.29], [1.44, 0.86, 13.78], [0.0, 0.0, 14.64], [1.44, 3.54, 15.49], [0.0, 1.34, 15.98], [1.44, 2.2, 16.84], [0.0, 3.06, 17.69], [1.44, 0.86, 18.18], [0.0, 0.0, 19.04], [1.44, 3.55, 19.89], [2.88, 1.35, 20.38], [1.44, 2.2, 21.24], [2.87, 3.06, 22.08], [1.44, 0.87, 22.58], [2.87, 4.39, 23.44], [1.44, 3.52, 24.26], [1.44, 3.75, 43.34], [2.87, 4.31, 42.35], [1.44, 1.12, 41.61], [0.0, 3.22, 40.87], [1.43, 2.16, 40.05], [0.0, 1.28, 39.18], [1.44, 3.48, 38.52], [0.0, 4.38, 37.64], [1.44, 0.89, 36.75], [0.0, 3.09, 36.15], [1.44, 2.18, 35.26], [0.0, 1.28, 34.36], [1.44, 3.47, 33.76], [0.0, 4.38, 32.87], [1.44, 0.89, 31.97], [0.0, 3.09, 31.37], [1.44, 2.18, 30.48], [2.87, 1.24, 29.62], [1.44, 3.43, 28.97], [0.01, 4.39, 28.11], [1.44, 0.91, 27.24], [0.0, 3.11, 26.59], [1.44, 2.19, 25.72], [2.87, 1.26, 24.83]], "relaxed_positions_A": [[2.87, 1.6, 7.06], [1.44, 2.12, 8.04], [0.0, 3.2, 8.81], [1.44, 0.92, 9.42], [0.0, 0.0, 10.24], [1.44, 3.54, 11.08], [2.88, 1.34, 11.59], [1.44, 2.2, 12.44], [0.0, 3.06, 13.29], [1.44, 0.86, 13.78], [0.0, 0.0, 14.64], [1.44, 3.54, 15.49], [0.0, 1.34, 15.98], [1.44, 2.2, 16.84], [0.0, 3.06, 17.69], [1.44, 0.86, 18.18], [0.0, 0.0, 19.04], [1.44, 3.54, 19.89], [2.88, 1.34, 20.38], [1.44, 2.2, 21.23], [2.88, 3.06, 22.08], [1.44, 0.87, 22.59], [2.87, 4.39, 23.43], [1.44, 3.52, 24.27], [1.43, 3.76, 43.35], [2.87, 4.32, 42.37], [1.44, 1.12, 41.63], [-0.0, 3.23, 40.89], [1.43, 2.16, 40.07], [0.0, 1.29, 39.19], [1.44, 3.49, 38.54], [-0.0, 4.39, 37.66], [1.44, 0.89, 36.76], [-0.0, 3.1, 36.17], [1.44, 2.19, 35.27], [0.0, 1.28, 34.37], [1.44, 3.48, 33.78], [-0.0, 4.39, 32.88], [1.44, 0.89, 31.98], [-0.0, 3.1, 31.39], [1.44, 2.19, 30.49], [2.88, 1.23, 29.63], [1.44, 3.43, 28.98], [0.0, 4.4, 28.12], [1.44, 0.92, 27.25], [-0.0, 3.11, 26.59], [1.44, 2.21, 25.72], [2.88, 1.25, 24.85]], "largest_force_eV_per_A": 0.018}, "notes_on_the_results": {"warnings": ["In the slab of TiO₂, the elements' potentials have shifted from the bulk's by amounts that differ by 0.29 eV, and their mean places its edges."]}, "run_times": ["structure search with the learned potential PET-MAD and D3 (48 atoms): 137 s on 16 vCPUs (AMD EPYC).", "r²SCAN+rVV10 potentials and edges of a bulk crystal in our DFT code, 2 runs (6 atoms): 4 s each on 16 vCPUs (AMD EPYC).", "HSE06 band edges of a bulk crystal in our DFT code, 2 runs (6 atoms): 5 to 6 s each on 16 vCPUs (AMD EPYC).", "r²SCAN+rVV10 relaxation of a slab in our DFT code, 3 runs (24 to 48 atoms): 43 to 101 s each on 16 vCPUs (AMD EPYC, Intel Xeon).", "r²SCAN+rVV10 single point of a slab in our DFT code, 3 runs (24 to 48 atoms): 8 to 31 s each on 16 vCPUs (AMD EPYC)."]}